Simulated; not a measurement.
{"series": "Reactions at a model of a siloxane ring of four Si (silica, as cyclo[OSiH2OSiH2OSiH2OSiH2]), at its Si–O: exchange", "what_changes": "the molecule", "about": "These values are gathered from the members' own records, and the series may have further members that aren't given here. A pair of members is compared in the methods that have both. The methods disagree on it if two put it in opposite orders, each by more than any stated margin, and it's otherwise too close to tell if one is within that margin. Signs are counted likewise. A percentage is null where the mean size is within the margin. Agreement between methods doesn't show that they're right.", "quantities": [{"quantity": "the reaction's enthalpy at 298 K, in kJ/mol", "methods_and_checks": ["Single points in def2-TZVPD in PySCF, on ωB97X-D3(BJ) structures (or in a few cases ωB97X-V's) that the learned potential OrbMol-v2 proposed, with harmonic thermal terms. Each is one reaction of free molecules in the gas, which was listed by rule, and the pair may react faster in another way. Against measurements on small molecules, ωB97M-V missed three of our five marks. Its reaction enthalpies are off by 7 kJ/mol on average (8%) in 27 cases with no transition metal, which passed, and by 20 (24%) in 14 with one, which missed. Its 16 rates of abstraction are off threefold on average, which passed. Its 12 other rates are off twentyfold, and their changes between like cases by 106%, which missed. The worst are its only two of transition metals: Ti(NMe2)4 with NH3 is ten million times too slow, for no known reason, and Fe(CO)4 with H2, which changes spin, 20,000 times too fast. Its 20 activation energies are off by 7 kJ/mol (42%), which missed. In that order CCSD(T), which lacks that Ti case, is off by 6%, 16%, elevenfold, eightfold and 21%. Four more cases have no calculated rate. Nearly all the rates are of silanes and germanes, and none is of Mo, W, Ru, Rh or Ir, nor of an exchange between centres, a silylation, an addition to an oxo or a transfer of O. The second reactant is a small molecule that stands for one site of a surface, and its other groups only cap the bonds that would go on into the solid. It's free in the gas, so it lacks the solid's stiffness, crowding and neighbouring sites, and a cap that bends round and binds can set a value or a trend. Each molecule is taken as a monomer, though some dimerise, as many of Al's do. No site's model was checked against a measurement on a surface. So a small difference between two sites may be chance."], "members": [{"member": "Al(CH3)3 + cyclo[OSiH2OSiH2OSiH2OSiH2] → Al(OSiH2OSiH2OSiH2OSiH2CH3)(CH3)2", "note": "In the product the new group has bent back and binds the metal again (Al–O 1.97 Å, order 0.44), which lowers its enthalpy and entropy. A surface may not allow that, unless it's by a neighbouring group of the site itself.", "ωB97M-V": -123.5, "PW6B95-D3(BJ)": -125.2, "PBE0-D3(BJ)": -124.3, "r²SCAN-D4": -124.2}, {"member": "Al(CH3CH(CH3)O)(CH3)2 + cyclo[OSiH2OSiH2OSiH2OSiH2] → Al(OSiH2OSiH2OSiH2OSiH2CH3)(CH3CH(CH3)O)(CH3)", "note": "In the product the new group has bent back and binds the metal again (Al–O 1.92 Å, order 0.53), which lowers its enthalpy and entropy. A surface may not allow that, unless it's by a neighbouring group of the site itself.", "ωB97M-V": -141.4, "PW6B95-D3(BJ)": -144.5, "PBE0-D3(BJ)": -140.5, "r²SCAN-D4": -140.0}, {"member": "Al(CH3CH(CH3)O)(CH3)2 + cyclo[OSiH2OSiH2OSiH2OSiH2] → Al(OSiH2OSiH2OSiH2OSiH2OCH(CH3)2)(CH3)2", "note": "In the product the new group has bent back and binds the metal again (Al–O 1.95 Å, order 0.45), which lowers its enthalpy and entropy. A surface may not allow that, unless it's by a neighbouring group of the site itself. Its own record has other doubts.", "ωB97M-V": -110.8, "PW6B95-D3(BJ)": -113.0, "PBE0-D3(BJ)": -107.1, "r²SCAN-D4": -107.5}, {"member": "C6H5NH2 + cyclo[OSiH2OSiH2OSiH2OSiH2] → C6H5NHSiH2OSiH2OSiH2OSiH2OH", "ωB97M-V": 18.8, "PW6B95-D3(BJ)": 17.3, "PBE0-D3(BJ)": 15.3, "r²SCAN-D4": 21.3}, {"member": "CH3C(O)OH + cyclo[OSiH2OSiH2OSiH2OSiH2] → CH3C(O)OSiH2OSiH2OSiH2OSiH2OH", "ωB97M-V": -11.4, "PW6B95-D3(BJ)": -10.5, "PBE0-D3(BJ)": -7.6, "r²SCAN-D4": -9.4}, {"member": "CH3CH2OH + cyclo[OSiH2OSiH2OSiH2OSiH2] → CH3CH2OSiH2OSiH2OSiH2OSiH2OH", "ωB97M-V": -18.9, "PW6B95-D3(BJ)": -19.0, "PBE0-D3(BJ)": -18.8, "r²SCAN-D4": -18.9}, {"member": "CH3CH2SH + cyclo[OSiH2OSiH2OSiH2OSiH2] → CH3CH2SSiH2OSiH2OSiH2OSiH2OH", "ωB97M-V": 39.5, "PW6B95-D3(BJ)": 36.5, "PBE0-D3(BJ)": 25.8, "r²SCAN-D4": 34.4}, {"member": "H2O + cyclo[OSiH2OSiH2OSiH2OSiH2] → HOSiH2OSiH2OSiH2OSiH2OH", "ωB97M-V": -6.0, "PW6B95-D3(BJ)": -6.6, "PBE0-D3(BJ)": -6.0, "r²SCAN-D4": -6.7}, {"member": "HCl + cyclo[OSiH2OSiH2OSiH2OSiH2] → HOSiH2OSiH2OSiH2OSiH2Cl", "note": "Its own record has doubts.", "ωB97M-V": 8.0, "PW6B95-D3(BJ)": 4.2, "PBE0-D3(BJ)": 4.2, "r²SCAN-D4": 8.4}, {"member": "HF + cyclo[OSiH2OSiH2OSiH2OSiH2] → HOSiH2OSiH2OSiH2OSiH2F", "ωB97M-V": -41.1, "PW6B95-D3(BJ)": -41.7, "PBE0-D3(BJ)": -38.9, "r²SCAN-D4": -44.0}, {"member": "HN(CH3)2 + cyclo[OSiH2OSiH2OSiH2OSiH2] → CH3N(CH3)SiH2OSiH2OSiH2OSiH2OH", "ωB97M-V": 29.1, "PW6B95-D3(BJ)": 34.7, "PBE0-D3(BJ)": 22.9, "r²SCAN-D4": 27.0}, {"member": "Hf(CH3)2Cp2 + cyclo[OSiH2OSiH2OSiH2OSiH2] → Hf(OSiH2OSiH2OSiH2OSiH2(cyclo[CHCHCHCHCH]))(CH3)2Cp (Cp is cyclopentadienyl, C5H5)", "ωB97M-V": 62.4, "PW6B95-D3(BJ)": 66.5, "PBE0-D3(BJ)": 54.8, "r²SCAN-D4": 59.2}, {"member": "Hf(CH3)2Cp2 + cyclo[OSiH2OSiH2OSiH2OSiH2] → Hf(OSiH2OSiH2OSiH2OSiH2CH3)(CH3)Cp2 (Cp is cyclopentadienyl, C5H5)", "ωB97M-V": -96.2, "PW6B95-D3(BJ)": -102.8, "PBE0-D3(BJ)": -100.1, "r²SCAN-D4": -94.6}, {"member": "HfCl4 + cyclo[OSiH2OSiH2OSiH2OSiH2] → Hf(OSiH2OSiH2OSiH2OSiH2Cl)Cl3", "note": "In the product the new group has bent back and binds the metal again (Hf–O 2.35 Å, order 0.25), which lowers its enthalpy and entropy. A surface may not allow that, unless it's by a neighbouring group of the site itself.", "ωB97M-V": -31.4, "PW6B95-D3(BJ)": -28.9, "PBE0-D3(BJ)": -25.2, "r²SCAN-D4": -18.7}, {"member": "HfCpCl3 + cyclo[OSiH2OSiH2OSiH2OSiH2] → Hf(OSiH2OSiH2OSiH2OSiH2(cyclo[CHCHCHCHCH]))Cl3 (Cp is cyclopentadienyl, C5H5)", "note": "In the product the new group has bent back and binds the metal again (Hf–O 2.38 Å, order 0.25; Hf–O 2.32 Å, order 0.28), which lowers its enthalpy and entropy. A surface may not allow that, unless it's by a neighbouring group of the site itself.", "ωB97M-V": 45.0, "PW6B95-D3(BJ)": 49.9, "PBE0-D3(BJ)": 51.0, "r²SCAN-D4": 51.1}, {"member": "HfCpCl3 + cyclo[OSiH2OSiH2OSiH2OSiH2] → Hf(OSiH2OSiH2OSiH2OSiH2Cl)CpCl2 (Cp is cyclopentadienyl, C5H5)", "note": "Its own record has doubts.", "ωB97M-V": -2.7, "PW6B95-D3(BJ)": -6.2, "PBE0-D3(BJ)": -1.2, "r²SCAN-D4": 4.6}, {"member": "HfI4 + cyclo[OSiH2OSiH2OSiH2OSiH2] → Hf(OSiH2OSiH2OSiH2OSiH2I)I3", "note": "In the product the new group has bent back and binds the metal again (Hf–O 2.41 Å, order 0.23; Hf–O 2.34 Å, order 0.27), which lowers its enthalpy and entropy. A surface may not allow that, unless it's by a neighbouring group of the site itself.", "ωB97M-V": -34.0, "PW6B95-D3(BJ)": -33.2, "PBE0-D3(BJ)": -23.4, "r²SCAN-D4": -8.1}, {"member": "MoCl5 + cyclo[OSiH2OSiH2OSiH2OSiH2] → Mo(OSiH2OSiH2OSiH2OSiH2Cl)Cl4", "note": "In the product the new group has bent back and binds the metal again (Mo–O 2.31 Å, order 0.22), which lowers its enthalpy and entropy. A surface may not allow that, unless it's by a neighbouring group of the site itself.", "ωB97M-V": -54.6, "PW6B95-D3(BJ)": -55.7, "PBE0-D3(BJ)": -46.1, "r²SCAN-D4": -37.5}, {"member": "MoH2Cp2 + cyclo[OSiH2OSiH2OSiH2OSiH2] → MoH(OSiH2OSiH2OSiH2OSiH3)Cp2 (Cp is cyclopentadienyl, C5H5)", "note": "Its own record has doubts.", "ωB97M-V": 89.6, "PW6B95-D3(BJ)": 79.4, "PBE0-D3(BJ)": 90.5, "r²SCAN-D4": 89.2}, {"member": "MoO2Br2 + cyclo[OSiH2OSiH2OSiH2OSiH2] → MoO2(OSiH2OSiH2OSiH2OSiH2Br)Br", "ωB97M-V": 2.4, "PW6B95-D3(BJ)": -1.6, "PBE0-D3(BJ)": 3.5, "r²SCAN-D4": 9.4}, {"member": "MoOCl4 + cyclo[OSiH2OSiH2OSiH2OSiH2] → MoO(OSiH2OSiH2OSiH2OSiH2Cl)Cl3", "note": "In the product the new group has bent back and binds the metal again (Mo–O 2.59 Å, order 0.15), which lowers its enthalpy and entropy. A surface may not allow that, unless it's by a neighbouring group of the site itself.", "ωB97M-V": -42.4, "PW6B95-D3(BJ)": -44.3, "PBE0-D3(BJ)": -33.9, "r²SCAN-D4": -26.3}, {"member": "MoOF4 + cyclo[OSiH2OSiH2OSiH2OSiH2] → MoO(OSiH2OSiH2OSiH2OSiH2F)F3", "note": "In the product the new group has bent back and binds the metal again (Mo–O 2.48 Å, order 0.19), which lowers its enthalpy and entropy. A surface may not allow that, unless it's by a neighbouring group of the site itself.", "ωB97M-V": -72.9, "PW6B95-D3(BJ)": -81.3, "PBE0-D3(BJ)": -66.1, "r²SCAN-D4": -65.8}, {"member": "NH3 + cyclo[OSiH2OSiH2OSiH2OSiH2] → NH2SiH2OSiH2OSiH2OSiH2OH", "ωB97M-V": 37.0, "PW6B95-D3(BJ)": 37.9, "PBE0-D3(BJ)": 34.6, "r²SCAN-D4": 38.5}, {"member": "Ru(C2H5)Cp(CO)2 + cyclo[OSiH2OSiH2OSiH2OSiH2] → Ru(OSiH2OSiH2OSiH2OSiH2CH2CH3)Cp(CO)2 (Cp is cyclopentadienyl, C5H5)", "ωB97M-V": 77.3, "PW6B95-D3(BJ)": 80.5, "PBE0-D3(BJ)": 87.6, "r²SCAN-D4": 92.3}, {"member": "Si(CH3)2(N(CH3)2)2 + cyclo[OSiH2OSiH2OSiH2OSiH2] → Si(CH3)2(N(CH3)2)(OSiH2OSiH2OSiH2OSiH2N(CH3)2)", "note": "Its own record has doubts.", "ωB97M-V": -37.8, "PW6B95-D3(BJ)": -46.1, "PBE0-D3(BJ)": -36.0, "r²SCAN-D4": -34.2}, {"member": "Si(CH3)3(N(CH3)2) + cyclo[OSiH2OSiH2OSiH2OSiH2] → Si(CH3)3(OSiH2OSiH2OSiH2OSiH2N(CH3)2)", "ωB97M-V": -36.6, "PW6B95-D3(BJ)": -43.1, "PBE0-D3(BJ)": -37.2, "r²SCAN-D4": -35.4}, {"member": "Si(CH3)3(NHSi(CH3)3) + cyclo[OSiH2OSiH2OSiH2OSiH2] → Si(CH3)3(NHSiH2OSiH2OSiH2OSiH2OSi(CH3)3)", "ωB97M-V": -40.3, "PW6B95-D3(BJ)": -42.0, "PBE0-D3(BJ)": -46.2, "r²SCAN-D4": -41.0}, {"member": "Si(CH3)3(OCH3) + cyclo[OSiH2OSiH2OSiH2OSiH2] → Si(CH3)3(OSiH2OSiH2OSiH2OSiH2OCH3)", "ωB97M-V": -30.4, "PW6B95-D3(BJ)": -32.1, "PBE0-D3(BJ)": -29.2, "r²SCAN-D4": -27.7}, {"member": "Si(OCH3)3(CH2CH2CH3) + cyclo[OSiH2OSiH2OSiH2OSiH2] → Si(OCH3)2(CH2CH2CH3)(OSiH2OSiH2OSiH2OSiH2OCH3)", "ωB97M-V": -39.7, "PW6B95-D3(BJ)": -43.1, "PBE0-D3(BJ)": -38.3, "r²SCAN-D4": -36.6}, {"member": "SiCl(CH3)3 + cyclo[OSiH2OSiH2OSiH2OSiH2] → Si(CH3)3(OSiH2OSiH2OSiH2OSiH2Cl)", "ωB97M-V": -9.0, "PW6B95-D3(BJ)": -11.9, "PBE0-D3(BJ)": -9.9, "r²SCAN-D4": -6.7}, {"member": "SiCl3(CH2CH2CH3) + cyclo[OSiH2OSiH2OSiH2OSiH2] → SiCl2(CH2CH2CH3)(OSiH2OSiH2OSiH2OSiH2Cl)", "note": "Its own record has doubts.", "ωB97M-V": -33.6, "PW6B95-D3(BJ)": -38.5, "PBE0-D3(BJ)": -33.3, "r²SCAN-D4": -29.7}, {"member": "WCl5 + cyclo[OSiH2OSiH2OSiH2OSiH2] → W(OSiH2OSiH2OSiH2OSiH2Cl)Cl4", "note": "In the product the new group has bent back and binds the metal again (W–O 2.27 Å, order 0.26), which lowers its enthalpy and entropy. A surface may not allow that, unless it's by a neighbouring group of the site itself. Its own record has other doubts.", "ωB97M-V": -68.9, "PW6B95-D3(BJ)": -69.5, "PBE0-D3(BJ)": -58.6, "r²SCAN-D4": -49.3}, {"member": "WF6 + cyclo[OSiH2OSiH2OSiH2OSiH2] → W(OSiH2OSiH2OSiH2OSiH2F)F5", "note": "Its own record has doubts.", "ωB97M-V": -57.1, "PW6B95-D3(BJ)": -68.1, "PBE0-D3(BJ)": -57.1, "r²SCAN-D4": -54.0}], "agreement": {"margin": 4.0, "all methods": {"on_each_member's_sign": {"agree": 31, "disagree": 1, "too_close_to_tell": 1}, "on_each_pair's_order": {"agree": 475, "disagree": 8, "too_close_to_tell": 45}}, "PW6B95-D3(BJ) against ωB97M-V": {"on_each_member's_sign": {"agree": 31, "disagree": 0, "too_close_to_tell": 2}, "on_each_pair's_order": {"agree": 491, "disagree": 0, "too_close_to_tell": 37}, "mean_difference": -2.13, "mean_absolute_difference_as_percent_of_the_mean_size": 7.5, "mean_absolute_difference_in_changes_between_members_as_percent_of_their_mean_size": 7.4}, "PBE0-D3(BJ) against ωB97M-V": {"on_each_member's_sign": {"agree": 31, "disagree": 0, "too_close_to_tell": 2}, "on_each_pair's_order": {"agree": 489, "disagree": 0, "too_close_to_tell": 39}, "mean_difference": 1.12, "mean_absolute_difference_as_percent_of_the_mean_size": 8.7, "mean_absolute_difference_in_changes_between_members_as_percent_of_their_mean_size": 9.9}, "r²SCAN-D4 against ωB97M-V": {"on_each_member's_sign": {"agree": 31, "disagree": 0, "too_close_to_tell": 2}, "on_each_pair's_order": {"agree": 482, "disagree": 5, "too_close_to_tell": 41}, "mean_difference": 4.57, "mean_absolute_difference_as_percent_of_the_mean_size": 11.8, "mean_absolute_difference_in_changes_between_members_as_percent_of_their_mean_size": 12.1}}}, {"quantity": "the enthalpy of the fastest path's highest saddle over the free reactants at 298 K, in kJ/mol", "methods_and_checks": ["Single points in def2-TZVPD in PySCF, on ωB97X-D3(BJ) structures (or in a few cases ωB97X-V's) that the learned potential OrbMol-v2 proposed, with harmonic thermal terms. Each is one reaction of free molecules in the gas, which was listed by rule, and the pair may react faster in another way. Against measurements on small molecules, ωB97M-V missed three of our five marks. Its reaction enthalpies are off by 7 kJ/mol on average (8%) in 27 cases with no transition metal, which passed, and by 20 (24%) in 14 with one, which missed. Its 16 rates of abstraction are off threefold on average, which passed. Its 12 other rates are off twentyfold, and their changes between like cases by 106%, which missed. The worst are its only two of transition metals: Ti(NMe2)4 with NH3 is ten million times too slow, for no known reason, and Fe(CO)4 with H2, which changes spin, 20,000 times too fast. Its 20 activation energies are off by 7 kJ/mol (42%), which missed. In that order CCSD(T), which lacks that Ti case, is off by 6%, 16%, elevenfold, eightfold and 21%. Four more cases have no calculated rate. Nearly all the rates are of silanes and germanes, and none is of Mo, W, Ru, Rh or Ir, nor of an exchange between centres, a silylation, an addition to an oxo or a transfer of O. The second reactant is a small molecule that stands for one site of a surface, and its other groups only cap the bonds that would go on into the solid. It's free in the gas, so it lacks the solid's stiffness, crowding and neighbouring sites, and a cap that bends round and binds can set a value or a trend. Each molecule is taken as a monomer, though some dimerise, as many of Al's do. No site's model was checked against a measurement on a surface. So a small difference between two sites may be chance."], "members": [{"member": "Al(CH3)3 + cyclo[OSiH2OSiH2OSiH2OSiH2] → Al(OSiH2OSiH2OSiH2OSiH2CH3)(CH3)2", "ωB97M-V": 19.3, "PW6B95-D3(BJ)": 12.2, "PBE0-D3(BJ)": 12.9, "r²SCAN-D4": 15.4}, {"member": "Al(CH3CH(CH3)O)(CH3)2 + cyclo[OSiH2OSiH2OSiH2OSiH2] → Al(OSiH2OSiH2OSiH2OSiH2CH3)(CH3CH(CH3)O)(CH3)", "ωB97M-V": 16.2, "PW6B95-D3(BJ)": 4.5, "PBE0-D3(BJ)": 12.9, "r²SCAN-D4": 14.2}, {"member": "Al(CH3CH(CH3)O)(CH3)2 + cyclo[OSiH2OSiH2OSiH2OSiH2] → Al(OSiH2OSiH2OSiH2OSiH2OCH(CH3)2)(CH3)2", "note": "Its own record has doubts.", "ωB97M-V": -89.7, "PW6B95-D3(BJ)": -93.8, "PBE0-D3(BJ)": -92.0, "r²SCAN-D4": -89.0}, {"member": "C6H5NH2 + cyclo[OSiH2OSiH2OSiH2OSiH2] → C6H5NHSiH2OSiH2OSiH2OSiH2OH", "ωB97M-V": 118.5, "PW6B95-D3(BJ)": 122.0, "PBE0-D3(BJ)": 115.6, "r²SCAN-D4": 119.4}, {"member": "CH3C(O)OH + cyclo[OSiH2OSiH2OSiH2OSiH2] → CH3C(O)OSiH2OSiH2OSiH2OSiH2OH", "ωB97M-V": 43.4, "PW6B95-D3(BJ)": 44.2, "PBE0-D3(BJ)": 38.4, "r²SCAN-D4": 37.0}, {"member": "CH3CH2OH + cyclo[OSiH2OSiH2OSiH2OSiH2] → CH3CH2OSiH2OSiH2OSiH2OSiH2OH", "ωB97M-V": 85.8, "PW6B95-D3(BJ)": 88.4, "PBE0-D3(BJ)": 81.1, "r²SCAN-D4": 78.2}, {"member": "CH3CH2SH + cyclo[OSiH2OSiH2OSiH2OSiH2] → CH3CH2SSiH2OSiH2OSiH2OSiH2OH", "ωB97M-V": 127.5, "PW6B95-D3(BJ)": 121.1, "PBE0-D3(BJ)": 109.3, "r²SCAN-D4": 114.6}, {"member": "H2O + cyclo[OSiH2OSiH2OSiH2OSiH2] → HOSiH2OSiH2OSiH2OSiH2OH", "ωB97M-V": 103.4, "PW6B95-D3(BJ)": 103.7, "PBE0-D3(BJ)": 98.6, "r²SCAN-D4": 96.9}, {"member": "HCl + cyclo[OSiH2OSiH2OSiH2OSiH2] → HOSiH2OSiH2OSiH2OSiH2Cl", "note": "Its own record has doubts.", "ωB97M-V": 78.4, "PW6B95-D3(BJ)": 76.3, "PBE0-D3(BJ)": 68.4, "r²SCAN-D4": 72.3}, {"member": "HF + cyclo[OSiH2OSiH2OSiH2OSiH2] → HOSiH2OSiH2OSiH2OSiH2F", "ωB97M-V": 63.5, "PW6B95-D3(BJ)": 63.9, "PBE0-D3(BJ)": 61.3, "r²SCAN-D4": 56.5}, {"member": "HN(CH3)2 + cyclo[OSiH2OSiH2OSiH2OSiH2] → CH3N(CH3)SiH2OSiH2OSiH2OSiH2OH", "ωB97M-V": 80.9, "PW6B95-D3(BJ)": 83.9, "PBE0-D3(BJ)": 77.2, "r²SCAN-D4": 77.5}, {"member": "Hf(CH3)2Cp2 + cyclo[OSiH2OSiH2OSiH2OSiH2] → Hf(OSiH2OSiH2OSiH2OSiH2(cyclo[CHCHCHCHCH]))(CH3)2Cp (Cp is cyclopentadienyl, C5H5)", "note": "The highest saddle is also held by another of the model's groups (Hf–H 2.29 Å, order 0.15). Unless that is a neighbouring group of the site itself, a surface may not offer it, so the saddle may lie too low.", "ωB97M-V": 154.3, "PW6B95-D3(BJ)": 141.5, "PBE0-D3(BJ)": 145.0, "r²SCAN-D4": 148.1}, {"member": "Hf(CH3)2Cp2 + cyclo[OSiH2OSiH2OSiH2OSiH2] → Hf(OSiH2OSiH2OSiH2OSiH2CH3)(CH3)Cp2 (Cp is cyclopentadienyl, C5H5)", "ωB97M-V": 62.6, "PW6B95-D3(BJ)": 46.2, "PBE0-D3(BJ)": 64.6, "r²SCAN-D4": 73.9}, {"member": "HfCl4 + cyclo[OSiH2OSiH2OSiH2OSiH2] → Hf(OSiH2OSiH2OSiH2OSiH2Cl)Cl3", "note": "The highest saddle is also held by another of the model's groups (Hf–O 2.31 Å, order 0.31). Unless that is a neighbouring group of the site itself, a surface may not offer it, so the saddle may lie too low.", "ωB97M-V": 19.1, "PW6B95-D3(BJ)": 12.0, "PBE0-D3(BJ)": 26.3, "r²SCAN-D4": 35.7}, {"member": "HfCpCl3 + cyclo[OSiH2OSiH2OSiH2OSiH2] → Hf(OSiH2OSiH2OSiH2OSiH2(cyclo[CHCHCHCHCH]))Cl3 (Cp is cyclopentadienyl, C5H5)", "note": "The highest saddle is also held by another of the model's groups (Hf–O 2.44 Å, order 0.22). Unless that is a neighbouring group of the site itself, a surface may not offer it, so the saddle may lie too low.", "ωB97M-V": 146.7, "PW6B95-D3(BJ)": 135.9, "PBE0-D3(BJ)": 147.4, "r²SCAN-D4": 147.9}, {"member": "HfCpCl3 + cyclo[OSiH2OSiH2OSiH2OSiH2] → Hf(OSiH2OSiH2OSiH2OSiH2Cl)CpCl2 (Cp is cyclopentadienyl, C5H5)", "note": "Its own record has doubts.", "ωB97M-V": 51.1, "PW6B95-D3(BJ)": 47.2, "PBE0-D3(BJ)": 52.7, "r²SCAN-D4": 60.5}, {"member": "HfI4 + cyclo[OSiH2OSiH2OSiH2OSiH2] → Hf(OSiH2OSiH2OSiH2OSiH2I)I3", "note": "The highest saddle is also held by another of the model's groups (Hf–O 2.31 Å, order 0.31). Unless that is a neighbouring group of the site itself, a surface may not offer it, so the saddle may lie too low.", "ωB97M-V": 30.1, "PW6B95-D3(BJ)": 14.8, "PBE0-D3(BJ)": 32.9, "r²SCAN-D4": 54.8}, {"member": "MoCl5 + cyclo[OSiH2OSiH2OSiH2OSiH2] → Mo(OSiH2OSiH2OSiH2OSiH2Cl)Cl4", "ωB97M-V": 38.3, "PW6B95-D3(BJ)": 29.9, "PBE0-D3(BJ)": 38.7, "r²SCAN-D4": 46.8}, {"member": "MoH2Cp2 + cyclo[OSiH2OSiH2OSiH2OSiH2] → MoH(OSiH2OSiH2OSiH2OSiH3)Cp2 (Cp is cyclopentadienyl, C5H5)", "note": "Its own record has doubts.", "ωB97M-V": 194.3, "PW6B95-D3(BJ)": 178.1, "PBE0-D3(BJ)": 184.6, "r²SCAN-D4": 183.6}, {"member": "MoO2Br2 + cyclo[OSiH2OSiH2OSiH2OSiH2] → MoO2(OSiH2OSiH2OSiH2OSiH2Br)Br", "ωB97M-V": 85.4, "PW6B95-D3(BJ)": 81.0, "PBE0-D3(BJ)": 82.9, "r²SCAN-D4": 92.5}, {"member": "MoOCl4 + cyclo[OSiH2OSiH2OSiH2OSiH2] → MoO(OSiH2OSiH2OSiH2OSiH2Cl)Cl3", "ωB97M-V": 53.7, "PW6B95-D3(BJ)": 47.0, "PBE0-D3(BJ)": 55.8, "r²SCAN-D4": 62.4}, {"member": "MoOF4 + cyclo[OSiH2OSiH2OSiH2OSiH2] → MoO(OSiH2OSiH2OSiH2OSiH2F)F3", "ωB97M-V": 14.1, "PW6B95-D3(BJ)": 12.7, "PBE0-D3(BJ)": 21.0, "r²SCAN-D4": 20.2}, {"member": "NH3 + cyclo[OSiH2OSiH2OSiH2OSiH2] → NH2SiH2OSiH2OSiH2OSiH2OH", "ωB97M-V": 116.4, "PW6B95-D3(BJ)": 116.4, "PBE0-D3(BJ)": 109.7, "r²SCAN-D4": 110.6}, {"member": "Ru(C2H5)Cp(CO)2 + cyclo[OSiH2OSiH2OSiH2OSiH2] → Ru(OSiH2OSiH2OSiH2OSiH2CH2CH3)Cp(CO)2 (Cp is cyclopentadienyl, C5H5)", "ωB97M-V": 215.6, "PW6B95-D3(BJ)": 210.7, "PBE0-D3(BJ)": 219.5, "r²SCAN-D4": 226.8}, {"member": "Si(CH3)2(N(CH3)2)2 + cyclo[OSiH2OSiH2OSiH2OSiH2] → Si(CH3)2(N(CH3)2)(OSiH2OSiH2OSiH2OSiH2N(CH3)2)", "note": "The highest saddle is also held by another of the model's groups (N–Si 2.06 Å, order 0.49). Unless that is a neighbouring group of the site itself, a surface may not offer it, so the saddle may lie too low. Its own record has other doubts.", "ωB97M-V": 76.0, "PW6B95-D3(BJ)": 70.6, "PBE0-D3(BJ)": 73.6, "r²SCAN-D4": 80.5}, {"member": "Si(CH3)3(N(CH3)2) + cyclo[OSiH2OSiH2OSiH2OSiH2] → Si(CH3)3(OSiH2OSiH2OSiH2OSiH2N(CH3)2)", "ωB97M-V": 90.6, "PW6B95-D3(BJ)": 84.6, "PBE0-D3(BJ)": 91.7, "r²SCAN-D4": 95.9}, {"member": "Si(CH3)3(NHSi(CH3)3) + cyclo[OSiH2OSiH2OSiH2OSiH2] → Si(CH3)3(NHSiH2OSiH2OSiH2OSiH2OSi(CH3)3)", "ωB97M-V": 110.3, "PW6B95-D3(BJ)": 102.8, "PBE0-D3(BJ)": 107.3, "r²SCAN-D4": 115.5}, {"member": "Si(CH3)3(OCH3) + cyclo[OSiH2OSiH2OSiH2OSiH2] → Si(CH3)3(OSiH2OSiH2OSiH2OSiH2OCH3)", "ωB97M-V": 94.8, "PW6B95-D3(BJ)": 90.5, "PBE0-D3(BJ)": 96.0, "r²SCAN-D4": 100.4}, {"member": "Si(OCH3)3(CH2CH2CH3) + cyclo[OSiH2OSiH2OSiH2OSiH2] → Si(OCH3)2(CH2CH2CH3)(OSiH2OSiH2OSiH2OSiH2OCH3)", "ωB97M-V": 71.6, "PW6B95-D3(BJ)": 66.4, "PBE0-D3(BJ)": 74.3, "r²SCAN-D4": 77.1}, {"member": "SiCl(CH3)3 + cyclo[OSiH2OSiH2OSiH2OSiH2] → Si(CH3)3(OSiH2OSiH2OSiH2OSiH2Cl)", "ωB97M-V": 127.9, "PW6B95-D3(BJ)": 123.3, "PBE0-D3(BJ)": 133.9, "r²SCAN-D4": 138.8}, {"member": "SiCl3(CH2CH2CH3) + cyclo[OSiH2OSiH2OSiH2OSiH2] → SiCl2(CH2CH2CH3)(OSiH2OSiH2OSiH2OSiH2Cl)", "note": "Its own record has doubts.", "ωB97M-V": 99.4, "PW6B95-D3(BJ)": 93.6, "PBE0-D3(BJ)": 99.9, "r²SCAN-D4": 110.3}, {"member": "WCl5 + cyclo[OSiH2OSiH2OSiH2OSiH2] → W(OSiH2OSiH2OSiH2OSiH2Cl)Cl4", "note": "Its own record has doubts.", "ωB97M-V": 18.9, "PW6B95-D3(BJ)": 14.7, "PBE0-D3(BJ)": 23.0, "r²SCAN-D4": 30.1}, {"member": "WF6 + cyclo[OSiH2OSiH2OSiH2OSiH2] → W(OSiH2OSiH2OSiH2OSiH2F)F5", "note": "Its own record has doubts.", "ωB97M-V": 69.9, "PW6B95-D3(BJ)": 63.9, "PBE0-D3(BJ)": 78.1, "r²SCAN-D4": 72.1}], "agreement": {"margin": 4.0, "all methods": {"on_each_member's_sign": {"agree": 33, "disagree": 0}, "on_each_pair's_order": {"agree": 459, "disagree": 14, "too_close_to_tell": 55}}, "PW6B95-D3(BJ) against ωB97M-V": {"on_each_member's_sign": {"agree": 33, "disagree": 0}, "on_each_pair's_order": {"agree": 489, "disagree": 0, "too_close_to_tell": 39}, "mean_difference": -5.4, "mean_absolute_difference_as_percent_of_the_mean_size": 7.2, "mean_absolute_difference_in_changes_between_members_as_percent_of_their_mean_size": 9.2}, "PBE0-D3(BJ) against ωB97M-V": {"on_each_member's_sign": {"agree": 33, "disagree": 0}, "on_each_pair's_order": {"agree": 492, "disagree": 5, "too_close_to_tell": 31}, "mean_difference": -1.38, "mean_absolute_difference_as_percent_of_the_mean_size": 5.4, "mean_absolute_difference_in_changes_between_members_as_percent_of_their_mean_size": 10.0}, "r²SCAN-D4 against ωB97M-V": {"on_each_member's_sign": {"agree": 33, "disagree": 0}, "on_each_pair's_order": {"agree": 482, "disagree": 8, "too_close_to_tell": 38}, "mean_difference": 2.7, "mean_absolute_difference_as_percent_of_the_mean_size": 8.9, "mean_absolute_difference_in_changes_between_members_as_percent_of_their_mean_size": 15.3}}}]}